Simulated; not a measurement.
{"material": "P-4m2 InGaAs₂(100) [zincblende (110)] on Fd-3m Ca₂Ta₂O₇(110)", "family": "junctions of semiconductors and insulators", "design": {"substrate": "Ca2Ta2O7", "film": "InGaAs2", "fit": 1}, "method": "One abrupt interface between two stoichiometric slabs in vacuum, at 0 K, with the film strained to the substrate. Indices are on the axes of each space group's standard setting. Each crystal was relaxed beforehand in r²SCAN+rVV10 in VASP. The learned potential PET-MAD ranked its faces and endings, and with D3 chose the arrangement, and but for magnetic metals and some other magnets set the film's thinning and inner displacements and each slab's far face, which DFT holds as they are. r²SCAN+rVV10 in our DFT code (PAW, 480 eV, dipole correction) relaxed up to 6 Å on each side of the interface, and the same atoms of each slab alone, for up to three pairs of endings. The values are those of the pair with the highest work of separation less the cost of its two cuts, which is the potential's less what the bare slabs gain in DFT. Band edges are those of the unstrained bulk crystals in HSE06, plus any spin–orbit shift from r²SCAN in VASP, lined up by the atoms' potentials in each slab's middle, and followed to the interface along any field there.", "check_against_measurements": {"summary": "The valence offsets were compared with published measurements on 103 pairs, whatever face was measured, and the conduction offsets on 40, many of them derived from measured gaps. They were 0.91 and 0.93 eV off (root mean square). Half of the valence offsets were within 0.38 eV, but 19 missed by over 1 eV, and the worst by 3.9 eV. Sorted afterwards, those with a face that is said to be made neutral by a partly filled plane, or with a warning of a field, did no better than predicting no change, and those with a gap of over 6 eV were about 1.2 eV off. The work and the dipole are unchecked. About a fifth of the library was added after this comparison: most of its magnets, ordered alloys and semimetals, every crystal of over 24 atoms, and those with Pr, Nd or a noble gas.", "properties": {"valence offset": {"bar": "missed, with a mean error in a change of 0.92 eV, against a bar of 0.35 and 1.76 for predicting no change", "least_change_taken_as_resolved": "0.95 eV"}, "conduction offset": {"bar": "missed, with a mean error in a change of 0.70 eV, against a bar of 0.35 and 1.42 for predicting no change", "least_change_taken_as_resolved": "0.95 eV"}}}, "known_limit": "Our DFT code often warns that a k-mesh, which is shifted off Γ, lacks the crystal's symmetry. For 107 bulk crystals with that warning, the HSE06 gaps were within 0.1 eV of VASP's. Its effect on the slabs is untested.", "warnings": ["Under this face, InGaAs₂'s ordered cell has planes with unlike shares of In and Ga, where a random alloy's are alike. So its bare levels and the values belong to this ordering and ending, and needn't be the alloy's.", "InGaAs₂ is a small ordered cell, which stands for a crystal whose mixed atoms are usually disordered. Its gap and band edges may differ from a random one's by a few tenths of an eV.", "Nothing tests how far the two crystals would react in time, or whether this interface could be grown. Other faces, endings or oxygen contents can give very different values."], "caution": "Some of these results are doubtful; see the notes after them.", "substrate": {"formula": "Ca2Ta2O7", "space_group": "Fd-3m", "lattice_lengths_A": [10.412, 10.412, 10.412], "face": "(110)", "cells_in_the_ending": 1, "outer_planes_before_relaxing": "O₂, CaTa at 0.4 Å, O₂ at 0.8 Å, Ca₂Ta₂O₆ at 2.3 Å (the cut goes through a plane of O₄, and leaves it partly filled, with O₂)", "on_the_relaxed_bare_face": "each element's outermost atom lies at a depth of 0.0 Å for O, 0.5 Å for Ca and 0.5 Å for Ta", "hse06_gap_eV": 3.71, "r2scan_rvv10_gap_without_spin_orbit_coupling_eV": 2.78, "spin_orbit_coupling_included": true, "bare_ionisation_energy_eV": 6.14, "bare_electron_affinity_eV": 2.43}, "film": {"formula": "InGaAs2", "space_group": "P-4m2", "lattice_lengths_A": [4.129, 4.129, 5.929], "face": "(100)", "cells_in_the_ending": 1, "outer_planes_before_relaxing": "GaAs, InAs at 2.1 Å", "on_the_relaxed_bare_face": "each element's outermost atom lies at a depth of 0.0 Å for As, 0.8 Å for Ga and 2.2 Å for In", "note": "The lattice lengths are the unstrained crystal's, and the bare levels the strained film's.", "hse06_gap_eV": 0.56, "r2scan_rvv10_gap_without_spin_orbit_coupling_eV": 0.33, "spin_orbit_coupling_included": true, "bare_ionisation_energy_eV": 5.23, "bare_electron_affinity_eV": 4.67}, "fit": "3 cells of InGaAs₂(100) on 1 of Ca₂Ta₂O₇(110), with [011] along [1-10], in 76.7 Å² and 182 atoms; the film is strained by +2.9% and +1.4% in the plane and −1.1% along its normal", "values": {"valence_offset_eV": 2.57, "conduction_offset_eV": -0.58, "work_of_separation_J_per_m2": 0.41, "shortest_distance_across_A": 1.92, "interface_dipole_eV": 1.66, "alignment": "straddling (type I), with the lower conduction edge in InGaAs₂ and the higher valence edge in InGaAs₂"}, "standard_errors": {"work_of_separation_J_per_m2": 0.01, "valence_offset_eV": 0.56, "conduction_offset_eV": 0.56, "interface_dipole_eV": 0.68, "shortest_distance_across_A": 0.15}, "definitions": {"valence_offset_eV": "The film's valence edge less the substrate's.", "conduction_offset_eV": "The film's conduction edge less the substrate's.", "work_of_separation_J_per_m2": "The energy to part the interface into two relaxed slabs, with the film still strained.", "shortest_distance_across_A": "The shortest distance between an atom of the substrate and one of the film.", "interface_dipole_eV": "How far joining raises the film's levels against the substrate's, from where a common vacuum level puts them.", "standard_errors": "Rough allowances for tied endings, a field in a slab, charge in r²SCAN's bands or a semimetal's gap on the k-mesh. They aren't statistical, and leave out the method's own error."}, "search": ["the learned potential PET-MAD, with D3's dispersion, relaxed 32 placings of 2 pairs of endings, and has a work of separation of 0.41 J/m² for this one", "Ca₂Ta₂O₇ ends, before relaxing and in one cell of its face, in O₂, CaTa at 0.4 Å, O₂ at 0.8 Å, Ca₂Ta₂O₆ at 2.3 Å (the cut goes through a plane of O₄, and leaves it partly filled, with O₂)", "InGaAs₂ ends, before relaxing and in one cell of its face, in GaAs, InAs at 2.1 Å", "InGaAs₂'s indices are on its ordered cell's axes, and its (100) is the (110) face of its parent zincblende"], "other_endings": ["in the same DFT with InGaAs₂ ending in InAs, GaAs at 2.1 Å, which ranks 0.01 J/m² behind: valence offset +1.44 eV, conduction offset −1.71 eV, dipole +0.30 eV and work of separation 0.39 J/m², with a bare ionisation energy of 5.00 eV for InGaAs₂ and In–O nearest across (its joined cell's furthest atom, of In, moved 0.58 Å)", "another pair of endings ties with the first, in this ranking or in the potential's alone, so its values could have come first"], "bonding": "shortest distance across 1.92 Å (Ga–O, the film's atom first); contacts within 1.17 times their covalent radii and 0.7 Å of both atoms' shortest: Ga–O 1.3 per nm² at 1.92 Å, As–Ca 1.3 per nm² at 2.96 Å", "structure": {"cell_A": [[7.362, 0.0, 0.0], [0.0, 10.412, 0.0], [0.0, 0.0, 57.6]], "symbols": "O O Ca Ta O O Ca Ca Ta Ta O O O O O O O O O O Ca Ca Ta Ta O O O O Ca Ca Ta Ta O O O O O O O O O O Ca Ca Ta Ta O O O O Ca Ca Ta Ta O O O O O O O O O O Ca Ca Ta Ta O O O O Ca Ca Ta Ta O O O O O O O O O O Ca Ca Ta Ta O O O O Ca Ca Ta Ta O O O O O O O O Ca Ta O O In As Ga As In As Ga As In As Ga As In As Ga As In As Ga As In As Ga As In As Ga As In As Ga As In As Ga As In As Ga As In As Ga As In As Ga As In As Ga As In As Ga As In As Ga As In As Ga As In As Ga As In As Ga As", "substrate_atoms": 110, "positions_from_the_learned_potential_A": [[5.86, 2.85, 6.66], [1.5, 2.85, 6.66], [3.67, 3.96, 7.16], [7.36, 3.8, 7.15], [1.37, 5.4, 7.41], [6.0, 5.41, 7.41], [1.88, 1.3, 8.78], [5.48, 1.3, 8.78], [1.76, 6.42, 8.97], [5.6, 6.42, 8.97], [3.68, 2.78, 8.92], [7.36, 0.31, 9.11], [0.0, 7.27, 8.88], [3.68, 6.17, 8.57], [7.36, 3.28, 8.96], [3.68, 10.11, 8.91], [1.47, 5.22, 10.35], [2.26, 7.92, 10.12], [5.11, 7.92, 10.12], [5.89, 5.22, 10.35], [0.0, 9.18, 10.66], [3.68, 3.78, 10.89], [7.36, 3.82, 10.83], [3.68, 9.24, 10.53], [5.91, 2.67, 11.17], [5.1, 0.05, 11.19], [2.25, 0.04, 11.19], [1.45, 2.67, 11.17], [5.52, 6.51, 12.59], [1.84, 6.51, 12.59], [5.52, 1.3, 12.59], [1.84, 1.3, 12.59], [0.0, 7.81, 12.59], [3.68, 5.21, 12.59], [3.68, 2.01, 12.59], [0.0, 0.59, 12.59], [3.68, 8.4, 12.59], [0.0, 4.61, 12.59], [5.1, 0.0, 14.01], [5.94, 2.6, 14.01], [1.42, 2.6, 14.01], [2.26, 0.0, 14.01], [3.68, 3.9, 14.43], [0.0, 9.11, 14.43], [3.68, 9.11, 14.43], [0.0, 3.9, 14.43], [2.26, 7.81, 14.85], [1.42, 5.21, 14.85], [5.94, 5.21, 14.85], [5.1, 7.81, 14.85], [1.84, 1.3, 16.27], [5.52, 1.3, 16.27], [1.84, 6.51, 16.27], [5.52, 6.51, 16.27], [3.68, 2.6, 16.27], [0.0, 0.0, 16.27], [0.0, 7.21, 16.27], [3.68, 5.8, 16.27], [0.0, 3.2, 16.27], [3.68, 9.82, 16.27], [1.42, 5.21, 17.69], [2.26, 7.81, 17.69], [5.1, 7.81, 17.69], [5.94, 5.21, 17.69], [0.0, 9.11, 18.11], [3.68, 3.9, 18.11], [0.0, 3.9, 18.11], [3.68, 9.11, 18.11], [5.94, 2.6, 18.53], [5.1, 0.0, 18.53], [2.26, 0.0, 18.53], [1.42, 2.6, 18.53], [5.47, 6.62, 19.9], [1.87, 6.61, 19.83], [5.51, 1.26, 19.89], [1.85, 1.26, 19.92], [7.36, 7.84, 19.97], [3.66, 5.25, 19.92], [3.68, 2.05, 19.93], [0.0, 0.63, 19.93], [3.68, 8.45, 19.95], [0.03, 4.61, 19.98], [5.12, 0.04, 21.34], [5.92, 2.62, 21.33], [1.45, 2.63, 21.39], [2.28, 0.03, 21.32], [3.68, 3.8, 21.6], [0.01, 9.18, 21.86], [3.72, 9.24, 21.99], [7.34, 3.78, 21.75], [2.22, 7.93, 22.35], [1.49, 5.18, 22.28], [5.86, 5.24, 22.11], [5.11, 7.91, 22.34], [1.93, 1.33, 23.72], [5.52, 1.3, 23.43], [1.77, 6.5, 23.51], [5.59, 6.39, 23.53], [3.82, 2.83, 23.59], [0.06, 0.32, 23.35], [7.34, 7.25, 23.69], [3.67, 6.28, 23.97], [7.18, 3.32, 23.65], [3.71, 10.09, 23.61], [1.47, 5.54, 25.23], [5.91, 5.21, 24.96], [3.64, 4.13, 25.29], [0.3, 4.03, 25.43], [6.85, 3.68, 27.04], [1.67, 2.84, 25.5], [4.59, 8.14, 50.31], [2.25, 7.2, 50.94], [1.27, 7.9, 48.78], [6.3, 6.94, 48.75], [4.93, 7.91, 46.68], [2.4, 7.1, 46.7], [1.27, 7.9, 44.65], [6.29, 6.95, 44.65], [4.94, 7.89, 42.61], [2.42, 7.07, 42.6], [1.27, 7.9, 40.56], [6.29, 6.95, 40.56], [4.94, 7.89, 38.52], [2.42, 7.07, 38.52], [1.27, 7.9, 36.48], [6.29, 6.95, 36.48], [4.94, 7.89, 34.44], [2.42, 7.07, 34.44], [1.26, 7.9, 32.41], [6.27, 6.96, 32.37], [4.99, 7.85, 30.19], [2.45, 7.07, 30.39], [0.92, 8.11, 28.78], [6.22, 7.0, 28.02], [7.05, 1.2, 50.31], [4.7, 0.26, 50.94], [3.72, 0.96, 48.78], [1.39, 0.0, 48.75], [0.03, 0.97, 46.68], [4.85, 0.16, 46.7], [3.72, 0.96, 44.65], [1.39, 0.01, 44.65], [0.03, 0.95, 42.61], [4.87, 0.13, 42.6], [3.72, 0.96, 40.56], [1.39, 0.01, 40.56], [0.03, 0.95, 38.52], [4.87, 0.13, 38.52], [3.72, 0.96, 36.48], [1.39, 0.01, 36.48], [0.03, 0.95, 34.44], [4.87, 0.13, 34.44], [3.7, 0.95, 32.42], [1.35, 0.02, 32.36], [0.05, 0.97, 30.23], [4.89, 0.1, 30.4], [3.37, 1.14, 28.81], [1.29, 0.06, 28.05], [2.14, 4.67, 50.31], [7.15, 3.73, 50.94], [6.18, 4.43, 48.78], [3.84, 3.47, 48.75], [2.48, 4.44, 46.68], [7.31, 3.63, 46.7], [6.18, 4.43, 44.65], [3.84, 3.48, 44.65], [2.48, 4.42, 42.61], [7.33, 3.6, 42.6], [6.18, 4.43, 40.56], [3.84, 3.48, 40.56], [2.48, 4.42, 38.52], [7.33, 3.6, 38.52], [6.18, 4.43, 36.48], [3.84, 3.48, 36.48], [2.48, 4.42, 34.44], [7.33, 3.6, 34.44], [6.15, 4.43, 32.42], [3.81, 3.48, 32.38], [2.45, 4.43, 30.3], [7.32, 3.6, 30.44], [6.06, 4.49, 28.55], [3.75, 3.51, 28.22]], "relaxed_positions_A": [[5.86, 2.85, 6.66], [1.5, 2.85, 6.66], [3.67, 3.96, 7.16], [7.36, 3.8, 7.15], [1.37, 5.4, 7.41], [6.0, 5.41, 7.41], [1.88, 1.3, 8.78], [5.48, 1.3, 8.78], [1.76, 6.42, 8.97], [5.6, 6.42, 8.97], [3.68, 2.78, 8.92], [7.36, 0.31, 9.11], [0.0, 7.27, 8.88], [3.68, 6.17, 8.57], [7.36, 3.28, 8.96], [3.68, 10.11, 8.91], [1.47, 5.22, 10.35], [2.26, 7.92, 10.12], [5.11, 7.92, 10.12], [5.89, 5.22, 10.35], [0.0, 9.18, 10.66], [3.68, 3.78, 10.89], [7.36, 3.82, 10.83], [3.68, 9.24, 10.53], [5.91, 2.67, 11.17], [5.1, 0.05, 11.19], [2.25, 0.04, 11.19], [1.45, 2.67, 11.17], [5.52, 6.51, 12.59], [1.84, 6.51, 12.59], [5.52, 1.3, 12.59], [1.84, 1.3, 12.59], [0.0, 7.81, 12.59], [3.68, 5.21, 12.59], [3.68, 2.01, 12.59], [0.0, 0.59, 12.59], [3.68, 8.4, 12.59], [0.0, 4.61, 12.59], [5.1, 0.0, 14.01], [5.94, 2.6, 14.01], [1.42, 2.6, 14.01], [2.26, 0.0, 14.01], [3.68, 3.9, 14.43], [0.0, 9.11, 14.43], [3.68, 9.11, 14.43], [0.0, 3.9, 14.43], [2.26, 7.81, 14.85], [1.42, 5.21, 14.85], [5.94, 5.21, 14.85], [5.1, 7.81, 14.85], [1.84, 1.3, 16.27], [5.52, 1.3, 16.27], [1.84, 6.51, 16.27], [5.52, 6.51, 16.27], [3.68, 2.6, 16.27], [0.0, 0.0, 16.27], [0.0, 7.21, 16.27], [3.68, 5.8, 16.27], [0.0, 3.2, 16.27], [3.68, 9.82, 16.27], [1.42, 5.21, 17.69], [2.26, 7.81, 17.69], [5.1, 7.81, 17.69], [5.94, 5.21, 17.69], [0.0, 9.11, 18.11], [3.68, 3.9, 18.11], [0.0, 3.9, 18.11], [3.68, 9.11, 18.11], [5.94, 2.6, 18.53], [5.1, 0.0, 18.53], [2.26, 0.0, 18.53], [1.42, 2.6, 18.53], [5.47, 6.63, 19.93], [1.88, 6.61, 19.86], [5.51, 1.26, 19.9], [1.85, 1.26, 19.93], [7.37, 7.84, 19.96], [3.67, 5.25, 19.93], [3.68, 2.03, 19.93], [0.0, 0.62, 19.92], [3.68, 8.45, 19.94], [0.02, 4.59, 19.98], [5.12, 0.04, 21.35], [5.92, 2.62, 21.33], [1.44, 2.63, 21.39], [2.28, 0.02, 21.32], [3.69, 3.79, 21.61], [0.03, 9.17, 21.86], [3.72, 9.23, 22.0], [7.34, 3.78, 21.77], [2.23, 7.91, 22.32], [1.48, 5.19, 22.28], [5.88, 5.24, 22.12], [5.11, 7.89, 22.29], [1.95, 1.3, 23.76], [5.54, 1.27, 23.47], [1.76, 6.51, 23.52], [5.6, 6.4, 23.53], [3.83, 2.8, 23.58], [0.07, 0.29, 23.37], [7.34, 7.26, 23.67], [3.67, 6.25, 23.93], [7.17, 3.29, 23.65], [3.72, 10.06, 23.62], [1.46, 5.54, 25.21], [5.93, 5.21, 24.93], [3.64, 4.13, 25.28], [0.29, 4.01, 25.43], [6.81, 3.62, 26.99], [1.69, 2.84, 25.49], [4.57, 8.13, 50.23], [2.23, 7.19, 50.86], [1.25, 7.89, 48.7], [6.28, 6.94, 48.67], [4.91, 7.9, 46.59], [2.38, 7.09, 46.61], [1.25, 7.89, 44.56], [6.27, 6.94, 44.56], [4.92, 7.88, 42.52], [2.4, 7.06, 42.52], [1.25, 7.89, 40.48], [6.27, 6.94, 40.48], [4.92, 7.88, 38.44], [2.4, 7.06, 38.44], [1.25, 7.89, 36.39], [6.27, 6.94, 36.4], [4.92, 7.88, 34.35], [2.4, 7.06, 34.35], [1.24, 7.89, 32.33], [6.25, 6.94, 32.27], [4.97, 7.84, 30.12], [2.42, 7.07, 30.3], [0.9, 8.1, 28.68], [6.19, 6.98, 27.94], [7.03, 1.19, 50.23], [4.68, 0.25, 50.86], [3.7, 0.95, 48.7], [1.37, -0.01, 48.67], [0.01, 0.96, 46.59], [4.83, 0.15, 46.61], [3.7, 0.95, 44.56], [1.37, -0.0, 44.56], [0.01, 0.94, 42.52], [4.85, 0.12, 42.52], [3.7, 0.95, 40.48], [1.37, -0.0, 40.48], [0.01, 0.94, 38.44], [4.85, 0.12, 38.44], [3.7, 0.95, 36.39], [1.37, -0.0, 36.4], [0.01, 0.94, 34.35], [4.85, 0.12, 34.35], [3.68, 0.94, 32.34], [1.33, 0.0, 32.26], [0.03, 0.95, 30.13], [4.88, 0.09, 30.31], [3.35, 1.11, 28.72], [1.25, 0.05, 27.92], [2.12, 4.66, 50.23], [7.13, 3.72, 50.86], [6.16, 4.42, 48.7], [3.82, 3.46, 48.67], [2.46, 4.43, 46.59], [7.29, 3.62, 46.61], [6.16, 4.42, 44.56], [3.82, 3.47, 44.56], [2.46, 4.41, 42.52], [7.31, 3.59, 42.52], [6.16, 4.42, 40.48], [3.82, 3.47, 40.48], [2.46, 4.41, 38.44], [7.31, 3.59, 38.44], [6.16, 4.42, 36.39], [3.82, 3.47, 36.4], [2.46, 4.41, 34.35], [7.31, 3.59, 34.35], [6.14, 4.42, 32.36], [3.8, 3.47, 32.3], [2.44, 4.42, 30.23], [7.32, 3.58, 30.38], [6.03, 4.48, 28.51], [3.75, 3.49, 28.16]], "largest_force_eV_per_A": 0.048}, "notes_on_the_results": {"warnings": ["Ca₂Ta₂O₇'s bare levels, and so the dipole, are those of its partly filled plane, and may be far from a real surface's. So may the line-up, where the crystals hardly bond.", "The joined cell has rearranged, moving an atom of O in Ca₂Ta₂O₇ by 1.7 Å, and another search could end elsewhere."]}, "run_times": ["structure search with the learned potential PET-MAD and D3 (182 atoms): 483 s on 16 vCPUs (AMD EPYC).", "r²SCAN+rVV10 potentials and edges of a bulk crystal in our DFT code, 2 runs (4 to 22 atoms): 6 to 8 s each on 16 vCPUs (AMD EPYC).", "HSE06 band edges of a bulk crystal in our DFT code (22 atoms): 15 s on 60 vCPUs (Intel Xeon).", "HSE06 band edges of a bulk crystal in our DFT code (4 atoms): 7 s on 16 vCPUs (AMD EPYC).", "r²SCAN+rVV10 relaxation of a slab in our DFT code, 5 runs (72 to 182 atoms): 95 to 1,085 s each on 16 vCPUs (Intel Xeon).", "r²SCAN+rVV10 single point of a slab in our DFT code, 5 runs (72 to 182 atoms): 108 to 451 s each on 16 vCPUs (Intel Xeon)."]}